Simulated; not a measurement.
{"material": "R-3m LaCuO₂(01-12) on P-42₁m BaSe₃(100)", "family": "junctions of semiconductors and insulators", "design": {"substrate": "BaSe3", "film": "LaCuO2", "fit": 1}, "method": "One abrupt interface between two stoichiometric slabs in vacuum, at 0 K, with the film strained to the substrate. Indices are on the axes of each space group's standard setting. Each crystal was relaxed beforehand in r²SCAN+rVV10 in VASP. The learned potential PET-MAD ranked its faces and endings, and with D3 chose the arrangement, and but for magnetic metals and some other magnets set the film's thinning and inner displacements and each slab's far face, which DFT holds as they are. r²SCAN+rVV10 in our DFT code (PAW, 480 eV, dipole correction) relaxed up to 6 Å on each side of the interface, and the same atoms of each slab alone, for up to three pairs of endings. The values are those of the pair with the highest work of separation less the cost of its two cuts, which is the potential's less what the bare slabs gain in DFT. Band edges are those of the unstrained bulk crystals in HSE06, plus any spin–orbit shift from r²SCAN in VASP, lined up by the atoms' potentials in each slab's middle, and followed to the interface along any field there.", "check_against_measurements": {"summary": "The valence offsets were compared with published measurements on 103 pairs, whatever face was measured, and the conduction offsets on 40, many of them derived from measured gaps. They were 0.91 and 0.93 eV off (root mean square). Half of the valence offsets were within 0.38 eV, but 19 missed by over 1 eV, and the worst by 3.9 eV. Sorted afterwards, those with a face that is said to be made neutral by a partly filled plane, or with a warning of a field, did no better than predicting no change, and those with a gap of over 6 eV were about 1.2 eV off. The work and the dipole are unchecked. About a fifth of the library was added after this comparison: most of its magnets, ordered alloys and semimetals, every crystal of over 24 atoms, and those with Pr, Nd or a noble gas.", "properties": {"valence offset": {"bar": "missed, with a mean error in a change of 0.92 eV, against a bar of 0.35 and 1.76 for predicting no change", "least_change_taken_as_resolved": "0.95 eV"}, "conduction offset": {"bar": "missed, with a mean error in a change of 0.70 eV, against a bar of 0.35 and 1.42 for predicting no change", "least_change_taken_as_resolved": "0.95 eV"}}}, "known_limit": "Our DFT code often warns that a k-mesh, which is shifted off Γ, lacks the crystal's symmetry. For 107 bulk crystals with that warning, the HSE06 gaps were within 0.1 eV of VASP's. Its effect on the slabs is untested.", "warnings": ["Nothing tests how far the two crystals would react in time, or whether this interface could be grown. Other faces, endings or oxygen contents can give very different values."], "caution": "Some of these results are doubtful; see the notes after them.", "substrate": {"formula": "BaSe3", "space_group": "P-42_1m", "lattice_lengths_A": [7.308, 7.308, 4.229], "face": "(100)", "cells_in_the_ending": 1, "outer_planes_before_relaxing": "Se, BaSe at 1.4 Å, Se at 2.8 Å", "on_the_relaxed_bare_face": "each element's outermost atom lies at a depth of 0.0 Å for Se and 1.7 Å for Ba", "hse06_gap_eV": 1.86, "r2scan_rvv10_gap_without_spin_orbit_coupling_eV": 1.33, "spin_orbit_coupling_included": true, "bare_ionisation_energy_eV": 5.93, "bare_electron_affinity_eV": 4.07}, "film": {"formula": "LaCuO2", "space_group": "R-3m", "lattice_lengths_A": [3.832, 3.832, 16.906], "face": "(01-12)", "cells_in_the_ending": 1, "outer_planes_before_relaxing": "O, LaCu at 0.7 Å, O at 1.3 Å", "on_the_relaxed_bare_face": "each element's outermost atom lies at a depth of 0.0 Å for O, 0.5 Å for La and 0.5 Å for Cu", "note": "The lattice lengths are the unstrained crystal's, and the bare levels the strained film's.", "hse06_gap_eV": 3.82, "r2scan_rvv10_gap_without_spin_orbit_coupling_eV": 2.72, "spin_orbit_coupling_included": true, "bare_ionisation_energy_eV": 5.22, "bare_electron_affinity_eV": 1.4}, "fit": "4 cells of LaCuO₂(01-12) on 3 of BaSe₃(100), with [20-2-1] along [010], in 92.7 Å² and 180 atoms; the film is strained by +4.6% and −4.5% in the plane and −0.6% along its normal", "values": {"valence_offset_eV": -0.32, "conduction_offset_eV": 1.64, "work_of_separation_J_per_m2": 0.57, "shortest_distance_across_A": 2.51, "interface_dipole_eV": -1.03, "alignment": "straddling (type I), with the lower conduction edge in BaSe₃ and the higher valence edge in BaSe₃"}, "standard_errors": {}, "definitions": {"valence_offset_eV": "The film's valence edge less the substrate's.", "conduction_offset_eV": "The film's conduction edge less the substrate's.", "work_of_separation_J_per_m2": "The energy to part the interface into two relaxed slabs, with the film still strained.", "shortest_distance_across_A": "The shortest distance between an atom of the substrate and one of the film.", "interface_dipole_eV": "How far joining raises the film's levels against the substrate's, from where a common vacuum level puts them."}, "search": ["the learned potential PET-MAD, with D3's dispersion, relaxed 32 placings, and has a work of separation of 0.62 J/m² for this one", "BaSe₃ ends, before relaxing and in one cell of its face, in Se, BaSe at 1.4 Å, Se at 2.8 Å", "LaCuO₂ ends, before relaxing and in one cell of its face, in O, LaCu at 0.7 Å, O at 1.3 Å"], "other_endings": [], "bonding": "shortest distance across 2.51 Å (Cu–Se, the film's atom first); contacts within 1.17 times their covalent radii and 0.7 Å of both atoms' shortest: Cu–Se 2.2 per nm² at 2.51–2.59 Å, O–Ba 2.2 per nm² at 2.65–2.66 Å, La–Se 3.2 per nm² at 3.12–3.29 Å, Cu–Ba 1.1 per nm² at 3.79 Å", "structure": {"cell_A": [[0.0, 7.308, 0.0], [-12.686, 0.0, 0.0], [0.0, 0.0, 56.0]], "symbols": "Se Ba Se Se Se Ba Se Se Se Ba Se Se Se Ba Se Se Se Ba Se Se Se Ba Se Se Se Ba Se Se Se Ba Se Se Se Ba Se Se Se Ba Se Se Se Ba Se Se Se Ba Se Se Se Ba Se Se Se Ba Se Se Se Ba Se Se Se Ba Se Se Se Ba Se Se Se Ba Se Se Se Ba Se Se Se Ba Se Se Se Ba Se Se O La Cu O O La Cu O O La Cu O O La Cu O O La Cu O O La Cu O O La Cu O O La Cu O O La Cu O O La Cu O O La Cu O O La Cu O O La Cu O O La Cu O O La Cu O O La Cu O O La Cu O O La Cu O O La Cu O O La Cu O O La Cu O O La Cu O O La Cu O O La Cu O", "substrate_atoms": 84, "positions_from_the_learned_potential_A": [[-6.35, 2.01, 6.7], [-8.43, 0.09, 8.41], [-7.68, 3.45, 8.0], [-6.38, 4.96, 9.4], [-6.28, 1.46, 10.48], [-8.44, 3.71, 11.8], [-4.96, 0.04, 11.88], [-6.28, 5.91, 13.23], [-6.4, 2.26, 14.08], [-8.46, 0.0, 15.48], [-7.73, 3.65, 15.48], [-6.4, 5.05, 16.88], [-6.28, 1.4, 17.74], [-8.46, 3.65, 19.14], [-4.95, 0.0, 19.14], [-6.28, 5.91, 20.53], [-6.4, 2.26, 21.39], [-8.46, 0.0, 22.79], [-7.73, 3.65, 22.79], [-6.4, 5.05, 24.19], [-6.28, 1.4, 25.05], [-8.46, 3.63, 26.41], [-4.93, 7.3, 26.4], [-6.25, 5.87, 27.79], [-6.45, 2.27, 28.72], [-8.45, 7.23, 29.78], [-7.7, 3.7, 30.16], [-6.28, 5.29, 31.3], [-2.12, 2.01, 6.7], [-4.21, 0.09, 8.41], [-3.45, 3.45, 8.0], [-2.15, 4.96, 9.4], [-2.06, 1.46, 10.48], [-4.21, 3.71, 11.8], [-0.73, 0.04, 11.88], [-2.06, 5.91, 13.23], [-2.17, 2.26, 14.08], [-4.23, 0.0, 15.48], [-3.5, 3.65, 15.48], [-2.17, 5.05, 16.88], [-2.06, 1.4, 17.74], [-4.23, 3.65, 19.14], [-0.72, 0.0, 19.14], [-2.06, 5.91, 20.53], [-2.17, 2.26, 21.39], [-4.23, 0.0, 22.79], [-3.5, 3.65, 22.79], [-2.17, 5.05, 24.19], [-2.06, 1.4, 25.05], [-4.2, 3.63, 26.4], [-0.73, 0.0, 26.46], [-2.04, 5.86, 27.85], [-2.07, 2.22, 28.75], [-4.18, 0.03, 29.84], [-3.58, 3.63, 29.92], [-2.31, 5.04, 31.47], [-10.58, 2.01, 6.7], [-12.66, 0.09, 8.41], [-11.91, 3.45, 8.0], [-10.61, 4.96, 9.4], [-10.51, 1.46, 10.48], [-12.67, 3.71, 11.8], [-9.19, 0.04, 11.88], [-10.51, 5.91, 13.23], [-10.63, 2.26, 14.08], [0.0, 0.0, 15.48], [-11.96, 3.65, 15.48], [-10.63, 5.05, 16.88], [-10.51, 1.4, 17.74], [0.0, 3.65, 19.14], [-9.18, 0.0, 19.14], [-10.51, 5.91, 20.53], [-10.63, 2.26, 21.39], [0.0, 0.0, 22.79], [-11.96, 3.65, 22.79], [-10.63, 5.05, 24.19], [-10.51, 1.4, 25.05], [-12.68, 3.62, 26.41], [-9.25, 7.24, 26.44], [-10.57, 5.83, 27.86], [-10.67, 2.23, 28.87], [-0.04, 7.16, 30.21], [-11.9, 3.69, 30.29], [-10.47, 5.08, 31.68], [-9.59, 2.5, 49.3], [-8.66, 0.45, 48.86], [-8.72, 3.99, 48.82], [-4.67, 3.67, 48.36], [-8.72, 0.35, 46.49], [-7.87, 5.45, 45.93], [-7.86, 1.81, 45.86], [-7.0, 3.3, 45.29], [-7.84, 5.51, 43.49], [-6.97, 3.33, 42.86], [-10.15, 1.51, 42.86], [-6.11, 1.15, 42.23], [-6.89, 3.5, 40.42], [-9.2, 3.15, 39.79], [-6.02, 4.98, 39.79], [-8.33, 0.97, 39.16], [-9.15, 3.24, 37.39], [-8.27, 1.09, 36.71], [-8.25, 4.77, 37.07], [-4.26, 4.39, 36.21], [-8.58, 0.66, 34.08], [-7.67, 5.68, 34.11], [-7.58, 2.15, 33.95], [-6.6, 3.63, 34.17], [-6.42, 0.67, 49.3], [-5.49, 5.93, 48.86], [-5.55, 2.16, 48.82], [-1.5, 1.84, 48.36], [-5.54, 5.83, 46.49], [-4.7, 3.62, 45.93], [-4.69, 7.29, 45.86], [-3.83, 1.47, 45.29], [-4.67, 3.68, 43.49], [-3.8, 1.51, 42.86], [-6.97, 6.99, 42.86], [-2.94, 6.63, 42.23], [-3.72, 1.67, 40.42], [-6.02, 1.32, 39.79], [-2.85, 3.15, 39.79], [-5.16, 6.45, 39.16], [-5.98, 1.44, 37.39], [-5.04, 6.62, 36.7], [-5.11, 2.93, 36.87], [-1.07, 2.5, 36.03], [-5.28, 6.41, 34.28], [-4.4, 4.16, 33.8], [-4.33, 0.59, 33.84], [-3.37, 2.07, 33.49], [-3.25, 6.15, 49.3], [-2.31, 4.1, 48.86], [-2.38, 0.33, 48.82], [-11.02, 0.02, 48.36], [-2.37, 4.0, 46.49], [-1.53, 1.79, 45.93], [-1.52, 5.47, 45.86], [-0.66, 6.95, 45.29], [-1.5, 1.86, 43.49], [-0.63, 6.99, 42.86], [-3.8, 5.16, 42.86], [-12.45, 4.81, 42.23], [-0.54, 7.15, 40.42], [-2.85, 6.8, 39.79], [-12.37, 1.32, 39.79], [-1.99, 4.62, 39.16], [-2.74, 6.89, 37.37], [-1.96, 4.65, 36.74], [-1.88, 1.04, 36.72], [-10.62, 0.74, 36.4], [-1.94, 4.76, 34.4], [-1.12, 2.57, 33.57], [-1.27, 6.24, 33.56], [-0.38, 0.35, 32.81], [-0.08, 4.32, 49.3], [-11.83, 2.28, 48.86], [-11.89, 5.81, 48.82], [-7.85, 5.5, 48.36], [-11.89, 2.17, 46.49], [-11.04, 7.27, 45.93], [-11.03, 3.64, 45.86], [-10.17, 5.12, 45.29], [-11.01, 0.03, 43.49], [-10.15, 5.16, 42.86], [-0.63, 3.33, 42.86], [-9.28, 2.98, 42.23], [-10.06, 5.33, 40.42], [-12.37, 4.98, 39.79], [-9.2, 6.8, 39.79], [-11.5, 2.8, 39.16], [-12.34, 5.05, 37.39], [-11.44, 2.94, 36.68], [-11.48, 6.59, 37.02], [-7.37, 6.23, 36.44], [-11.53, 2.47, 34.23], [-10.92, 0.2, 34.07], [-10.65, 4.05, 33.97], [-9.89, 5.54, 34.68]], "relaxed_positions_A": [[-6.35, 2.01, 6.7], [-8.43, 0.09, 8.41], [-7.68, 3.45, 8.0], [-6.38, 4.96, 9.4], [-6.28, 1.46, 10.48], [-8.44, 3.71, 11.8], [-4.96, 0.04, 11.88], [-6.28, 5.91, 13.23], [-6.4, 2.26, 14.08], [-8.46, 0.0, 15.48], [-7.73, 3.65, 15.48], [-6.4, 5.05, 16.88], [-6.28, 1.4, 17.74], [-8.46, 3.65, 19.14], [-4.95, 0.0, 19.14], [-6.28, 5.91, 20.53], [-6.4, 2.26, 21.39], [-8.46, 0.0, 22.79], [-7.73, 3.65, 22.79], [-6.4, 5.05, 24.19], [-6.28, 1.4, 25.05], [-8.48, 3.66, 26.46], [-4.94, 7.3, 26.4], [-6.28, 5.94, 27.82], [-6.5, 2.23, 28.68], [-8.46, 7.38, 30.19], [-7.73, 3.69, 30.09], [-6.2, 5.15, 31.21], [-2.12, 2.01, 6.7], [-4.21, 0.09, 8.41], [-3.45, 3.45, 8.0], [-2.15, 4.96, 9.4], [-2.06, 1.46, 10.48], [-4.21, 3.71, 11.8], [-0.73, 0.04, 11.88], [-2.06, 5.91, 13.23], [-2.17, 2.26, 14.08], [-4.23, 0.0, 15.48], [-3.5, 3.65, 15.48], [-2.17, 5.05, 16.88], [-2.06, 1.4, 17.74], [-4.23, 3.65, 19.14], [-0.72, 0.0, 19.14], [-2.06, 5.91, 20.53], [-2.17, 2.26, 21.39], [-4.23, 0.0, 22.79], [-3.5, 3.65, 22.79], [-2.17, 5.05, 24.19], [-2.06, 1.4, 25.05], [-4.23, 3.64, 26.43], [-0.73, -0.01, 26.43], [-2.09, 5.89, 27.82], [-2.09, 2.22, 28.7], [-4.2, 0.1, 29.92], [-3.62, 3.63, 29.82], [-2.35, 4.99, 31.46], [-10.58, 2.01, 6.7], [-12.66, 0.09, 8.41], [-11.91, 3.45, 8.0], [-10.61, 4.96, 9.4], [-10.51, 1.46, 10.48], [-12.67, 3.71, 11.8], [-9.19, 0.04, 11.88], [-10.51, 5.91, 13.23], [-10.63, 2.26, 14.08], [0.0, 0.0, 15.48], [-11.96, 3.65, 15.48], [-10.63, 5.05, 16.88], [-10.51, 1.4, 17.74], [0.0, 3.65, 19.14], [-9.18, 0.0, 19.14], [-10.51, 5.91, 20.53], [-10.63, 2.26, 21.39], [0.0, 0.0, 22.79], [-11.96, 3.65, 22.79], [-10.63, 5.05, 24.19], [-10.51, 1.4, 25.05], [-12.67, 3.64, 26.45], [-9.2, 7.3, 26.47], [-10.51, 5.9, 27.9], [-10.7, 2.2, 28.82], [-0.08, 7.13, 30.14], [-12.03, 3.65, 30.17], [-10.59, 4.95, 31.59], [-9.55, 2.53, 49.23], [-8.61, 0.49, 48.79], [-8.68, 4.02, 48.75], [-4.63, 3.71, 48.3], [-8.67, 0.38, 46.42], [-7.83, 5.48, 45.86], [-7.82, 1.85, 45.79], [-6.95, 3.33, 45.23], [-7.79, 5.55, 43.43], [-6.93, 3.37, 42.8], [-10.1, 1.54, 42.8], [-6.06, 1.19, 42.17], [-6.84, 3.54, 40.36], [-9.15, 3.19, 39.73], [-5.98, 5.01, 39.73], [-8.28, 1.01, 39.1], [-9.15, 3.29, 37.31], [-8.2, 1.19, 36.71], [-8.33, 4.85, 36.9], [-4.21, 4.34, 36.13], [-8.55, 0.49, 32.81], [-7.65, 5.64, 33.93], [-7.65, 1.97, 33.41], [-6.78, 3.43, 34.02], [-6.38, 0.71, 49.23], [-5.44, 5.97, 48.79], [-5.51, 2.2, 48.75], [-1.46, 1.88, 48.3], [-5.5, 5.87, 46.42], [-4.66, 3.66, 45.86], [-4.65, 7.33, 45.79], [-3.78, 1.51, 45.23], [-4.62, 3.72, 43.43], [-3.76, 1.54, 42.8], [-6.93, 7.02, 42.8], [-2.89, 6.67, 42.17], [-3.67, 1.71, 40.36], [-5.98, 1.36, 39.73], [-2.81, 3.19, 39.73], [-5.11, 6.49, 39.1], [-5.91, 1.41, 37.31], [-5.07, 6.54, 36.64], [-5.03, 2.89, 36.81], [-1.11, 2.53, 35.95], [-5.26, 6.3, 34.17], [-4.47, 4.0, 33.77], [-4.32, 0.48, 33.69], [-3.38, 1.96, 33.31], [-3.2, 6.19, 49.23], [-2.27, 4.14, 48.79], [-2.34, 0.37, 48.75], [-10.97, 0.05, 48.3], [-2.33, 4.04, 46.42], [-1.48, 1.83, 45.86], [-1.47, 5.5, 45.79], [-0.61, 6.99, 45.23], [-1.45, 1.89, 43.43], [-0.59, 7.02, 42.8], [-3.76, 5.2, 42.8], [-12.41, 4.84, 42.17], [-0.5, 7.19, 40.36], [-2.81, 6.84, 39.73], [-12.32, 1.36, 39.73], [-1.94, 4.66, 39.1], [-2.77, 6.92, 37.27], [-1.88, 4.75, 36.64], [-1.94, 1.07, 36.61], [-10.46, 0.72, 36.15], [-1.92, 4.78, 34.28], [-1.13, 2.56, 33.52], [-1.2, 6.22, 33.43], [-0.3, 0.35, 32.72], [-0.03, 4.36, 49.23], [-11.78, 2.31, 48.79], [-11.85, 5.85, 48.75], [-7.8, 5.54, 48.3], [-11.84, 2.21, 46.42], [-11.0, 7.31, 45.86], [-10.99, 3.68, 45.79], [-10.12, 5.16, 45.23], [-10.96, 0.07, 43.43], [-10.1, 5.2, 42.8], [-0.59, 3.37, 42.8], [-9.24, 3.02, 42.17], [-10.01, 5.36, 40.36], [-12.32, 5.01, 39.73], [-9.15, 6.84, 39.73], [-11.46, 2.83, 39.1], [-12.24, 5.06, 37.27], [-11.48, 2.83, 36.65], [-11.31, 6.52, 36.76], [-7.43, 6.3, 36.25], [-11.54, 2.56, 34.17], [-10.77, 0.38, 33.75], [-10.7, 4.17, 33.98], [-9.85, 5.71, 34.47]], "largest_force_eV_per_A": 0.045}, "notes_on_the_results": {"warnings": ["In the slab of LaCuO₂, the elements' potentials have shifted from the bulk's by amounts that differ by 0.26 eV, and their mean places its edges.", "The joined cell has rearranged, moving an atom of O in LaCuO₂ by 1.7 Å, and another search could end elsewhere."]}, "run_times": ["structure search with the learned potential PET-MAD and D3 (180 atoms): 320 s on 16 vCPUs (AMD EPYC).", "r²SCAN+rVV10 potentials and edges of a bulk crystal in our DFT code, 2 runs (4 to 8 atoms): 6 to 9 s each on 16 vCPUs (AMD EPYC, Intel Xeon).", "HSE06 band edges of a bulk crystal in our DFT code, 2 runs (4 to 8 atoms): 7 to 23 s each on 16 vCPUs (AMD EPYC).", "r²SCAN+rVV10 relaxation of a slab in our DFT code, 3 runs (84 to 180 atoms): 89 to 1,603 s each on 16 vCPUs (AMD EPYC, Intel Xeon).", "r²SCAN+rVV10 single point of a slab in our DFT code, 3 runs (84 to 180 atoms): 41 to 390 s each on 16 vCPUs (AMD EPYC)."]}